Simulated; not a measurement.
{"formula": "V11Ir", "space_group": "Immm", "property": "orbital make-up of the electronic states", "method": {"name": "r²SCAN, with Löwdin's projections of the states", "program": "our DFT code", "known_error": "In our tests on 61 crystals, our DFT code and VASP agreed within 0.05 eV on a centre and 1 point on a share nine times in ten, but another choice of orbitals often changes a share by 10 to 60% of itself, and typically moves a centre by 0.1 eV, or by 0.3 for an early metal's d and 0.7 for a metal's p."}, "notes": ["Our DFT code projects the states on free atoms' orbitals, made orthogonal by Löwdin's method, and our own script averages over energy, so counts and shares are approximate.", "A shell's centre is the mean energy of the middle 80% of its filled states, over all its element's atoms, and its marks are the means around their 10% and 90% points. Its count includes its share of the bonds, so a formally empty shell has one too.", "Energies are from the Fermi level, and states are counted down to −12 eV, or −17 for V 3d. A shell may have gaps between its marks, so its centre is a mean and needn't be a level. Weight in a distant band can pull a mark far out, and the centre too.", "Densities of states are of both spins, and are converged to about 5%, except beside narrow peaks and in dips. Those at the Fermi level are averaged over about 0.1 eV, so beside a steep edge they take in its tail.", "The rest of the states lies in shells that aren't named, such as most elements' outer s, or in no orbital, as between the atoms. Most metals' empty p shells aren't projected on, so their neighbours' counts and shares take in part of that weight.", "These states are calculated without spin–orbit coupling, which would split Ir 5d."], "values": {"filled_shells": {"V 3d": {"electrons_per_atom": 4.0, "centre_eV": -1.4, "lower_mark_eV": -3.3, "upper_mark_eV": -0.3}, "Ir 5d": {"electrons_per_atom": 7.9, "centre_eV": -3.92, "lower_mark_eV": -4.6, "upper_mark_eV": -1.9}}, "states_at_the_fermi_level_per_eV_per_atom": 1.16, "mean_states_per_eV_per_atom_in_ranges_from_the_fermi_level": {"−1.5 to 0 eV": 1.63, "−0.3 to 0 eV": 1.4, "0 to 0.3 eV": 1.0, "0 to 1.5 eV": 0.78}, "shares_at_the_fermi_level_percent": {"V 3d": 85, "Ir 5d": 2, "the rest": 13}, "states_at_the_fermi_level_per_eV_per_atom_of_its_element": {"V 3d": 1.08, "Ir 5d": 0.25}}, "structure": {"cell": {"a": 4.243, "b": 5.963, "c": 12.542}, "sites": [["V", "2a", 0, 0, 0], ["V", "4h", 0, 0.2542, 0.5], ["V", "4i", 0, 0, 0.3315], ["V", "4j", 0.5, 0, 0.1653], ["V", "8l", 0, 0.2477, 0.1682], ["Ir", "2d", 0.5, 0, 0.5]], "relaxed_in": "r²SCAN", "starting_structure": "a guess, made by putting other elements into another crystal's structure, and relaxing or resizing it with learned potentials"}, "ground_state": {"method": "r²SCAN", "program": "our DFT code", "energy_above_hull_meV_per_atom": 0, "magnetic_order": "none"}, "notes_on_the_results": {"notes": ["Within 1.5 eV of the Fermi level the density of states, per eV and atom and averaged over about 0.1 eV, is highest (1.92) at −0.40 eV. It stays above half of that from −1.63 to +0.18 eV, which reaches beyond those 1.5 eV. Within 1.5 eV of the Fermi level it is lowest (0.47) at +0.60 eV."]}, "run_times": {"this_property": ["Our DFT code, r²SCAN single point with density of states (12 atoms, 9×9×9 k-mesh, 16×16×16 k-mesh for the density of states): 43 s on 16 vCPUs (AMD EPYC)."]}}